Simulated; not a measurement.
{"formula": "Ag7Nb(SO4)6", "space_group": "R-3", "property": "Bader charges", "method": {"name": "r²SCAN, with Bader's analysis of the density", "program": "our DFT code", "known_error": "In our tests on over 100 crystals, our DFT code's and VASP's mean charges of an element differed by 0.01 e in the median, and by about 0.3 e at most, in perchlorates, where our DFT code's match a calculation with all the electrons."}, "notes": ["Sites are numbered by element in the order of the structure's list, and are given only where an element's atoms differ by 0.05 e or more.", "A Bader charge is not an oxidation state: in a salt it's usually smaller, and in an alloy it also counts how the atoms share the space.", "Our own script averages the atoms' charges, and gives any maximum of the density on a bond between two like atoms of a non-metal or metalloid to those atoms.", "The remaining notes are on the crystal's structure and ground state.", "r²SCAN puts Cu's and Ag's filled d levels too high, so such a compound's gap is typically 0.8 to 1.5 eV too narrow, and can close."], "values": {"mean_charges_e": {"Ag": 0.79, "Nb": 2.96, "S": 4.05, "O": -1.37}, "charges_of_unlike_sites_e": {"O1": -1.38, "O2": -1.37, "O3": -1.32, "O4": -1.38}, "mean_basin_volumes_Å3": {"Ag": 19.9, "Nb": 8.9, "S": 3.6, "O": 14.5}}, "structure": {"cell": {"a": 14.078, "c": 9.073}, "sites": [["Ag", "3a", 0, 0, 0], ["Ag", "18f", 0.0558, 0.4509, 0.7882], ["Nb", "3b", 0, 0, 0.5], ["S", "18f", 0.0259, 0.1976, 0.7304], ["O", "18f", 0.014, 0.7296, 0.318], ["O", "18f", 0.0165, 0.8496, 0.1226], ["O", "18f", 0.0274, 0.9013, 0.377], ["O", "18f", 0.0878, 0.5655, 0.3866]], "relaxed_in": "r²SCAN", "starting_structure": "a guess, made by putting other elements into another crystal's structure, and relaxing or resizing it with learned potentials"}, "ground_state": {"method": "r²SCAN", "program": "our DFT code", "energy_above_hull_meV_per_atom": 0, "magnetic_order": "none"}, "run_times": {"this_property": ["Our DFT code, r²SCAN single point with Bader charges (38 atoms, 100 k-points): 28 s on 16 vCPUs (AMD EPYC)."]}}